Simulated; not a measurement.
{"property": "nucleation of a metal on a surface: a small cluster, flat against heaped", "metal": "Rh", "atoms": 5, "substrate": "bare AlN(10-10)", "series": ["Rh clusters on bare AlN(10-10), by the number of atoms", "Clusters of 5 atoms on bare AlN(10-10), by the metal", "Clusters of 5 Rh atoms, by the substrate"], "slab": "The slab was cut from the bulk crystal, with 4 bilayers and a bare, relaxed back. The lowest 2 are held. Its cell has 96 atoms.", "method": "Plane-wave PAW DFT, with a dipole correction, a 2×2 k-mesh and 0.03 eV of Gaussian smearing, from which the energies are extrapolated to none. r²SCAN+rVV10 (cutoff 510 eV) chose the structures. PBEsol (510 eV) and rev-vdW-DF2 (510 eV) relaxed those again wherever they give a value, with no wider search. All are on r²SCAN+rVV10's lattice. In the DFT code each final energy had a search for lower electronic states with collinear spins, which doesn't try every magnetic order. There is no spin–orbit, zero-point or thermal term, and no vibrations were calculated. The free atom is in each method's lowest state, which needn't be the real atom's.", "search": "The learned potentials PET-MAD-S v1.6.0 and PET-OMat-S v1.0.0 (with D3) and a third one relaxed 470 random, grown and altered starts, and any that split or came within 4.3 Å of its periodic image was dropped. r²SCAN+rVV10 at 450 eV on a 1×1 k-mesh shifted off Γ began to relax 24 of their low structures, and went on with 3, of which 2 had the full settings. A potential also chose some of the relaxations' steps, but every structure here ends on DFT's own forces (at most 0.06 eV/Å, or 0.08 in the other relaxed methods).", "definitions": "A cluster is heaped if an atom sits on top of others, or stands over 1.2 Å above one and clearly further from the slab, so an upright one counts. Any other is called flat, and can be tilted, puckered or even three-dimensional. Either may be a saddle. One under which a bond of the slab has parted counts apart, as reacted. Reactions, alloying and defects weren't searched for. But for their difference, the energies are of the lower of flat and heaped, and a positive binding is a gain.", "known_errors": "This method missed our own marks against measurements. In r²SCAN+rVV10, dimers' binding on metals had a median error of 47% (0.09 eV; always guessing the measured median gives 34%), too strong in 6 of 14, with the right sign in 10 of 11 changes over 0.1 eV. Lone atoms' binding, nearly all on metals, had a median error of 26% (0.53 eV; always guessing the measured median gives 15%), too strong in 21 of 26, with the right sign in 48 of 62 changes over 0.1 eV. Whether the flat cluster of six is the lower gave the observed wetting in 50 of 59 pairs, and wrongly said 'wets' in 9 and 'does not wet' in 0, while guessing that metals alone are wetted gets 50. No nitride, silica or passivated face was among these. A search of twice the effort from another seed, on 25 random pairs of this sort, ended over 0.1 eV lower for 8 of 129 structures and as much higher for 1 (by at most 1.2 eV, or 11% of that one's binding against free atoms). It found 6 forms that the first hadn't, and missed 3. With a denser mesh (and a metal one layer thicker) or a wider sheet, the binding per atom of 12 clusters of four against free atoms moved by at most 0.09 eV (2%). Heaped less flat moved by at most 0.11 eV (10% of its mean size), but for one case whose new search missed the lowest heap, by 2.0 eV.", "doubts": ["Some of these results are doubtful; see the notes after them."], "energies_eV": {"heaped less flat, for the whole cluster (positive if flat is lower)": {"r²SCAN+rVV10": 0.18, "PBEsol": -0.06, "rev-vdW-DF2": 0.14}, "binding per atom, against lone adatoms": {"r²SCAN+rVV10": 0.92, "PBEsol": 0.94, "rev-vdW-DF2": 0.93}, "binding of the last atom, against a lone adatom": {"r²SCAN+rVV10": 1.74, "PBEsol": 1.54, "rev-vdW-DF2": 1.41}, "energy per atom over the bulk metal": {"r²SCAN+rVV10": 1.51, "PBEsol": 1.65, "rev-vdW-DF2": 1.51}, "binding per atom, against free atoms": {"r²SCAN+rVV10": 4.28, "PBEsol": 5.02, "rev-vdW-DF2": 4.61}, "binding against two clusters, of 3 and 2 atoms": {"r²SCAN+rVV10": 1.65, "PBEsol": 1.36, "rev-vdW-DF2": 1.17}}, "agreement_on_the_sign": {"heaped less flat, for the whole cluster (positive if flat is lower)": "the methods disagree", "binding per atom, against lone adatoms": "all 3 methods agree"}, "structures_in_r²SCAN+rVV10": {"surface_cell_ang": [[10.56, 0.0], [-4.69, 8.77]], "flat": {"shape": "planar", "raised_atoms": 0, "distances_between_neighbours_ang": [2.45, 2.51, 2.55, 2.55, 2.9, 2.92], "each_atom's_nearest_in_the_slab_ang": ["N 2.07", "Al 2.60, Al 2.61", "N 1.98", "N 2.07", "N 1.98"], "heights_over_the_clean_slab's_highest_atom_but_H_ang": [1.73, 2.22, 1.64, 1.73, 1.64], "largest_move_of_a_slab_atom_but_H_ang": 0.36, "bader_charge_e": -1.29, "atoms'_Hirshfeld_moments_muB": [1.6, 1.3, 0.0, 1.6, 0.0], "moment_of_the_cell_muB": 5.0, "highest_filled_and_lowest_empty_level_on_the_mesh_from_the_vacuum_eV": [-4.62, -3.99], "binding_within_the_cluster_lifted_off_and_frozen_eV": 9.72, "binding_of_that_frozen_cluster_to_the_slab_eV": 11.69, "distance_to_its_periodic_image_ang": 5.2, "atoms_from_its_middle_ang": ["Rh 2.21 -1.47 -0.06", "Rh 0.08 -0.14 0.42", "Rh -0.06 2.70 -0.15", "Rh -0.01 -2.65 -0.06", "Rh -2.23 1.56 -0.15"], "nearest_slab_atoms_ang": ["N 0.68 2.00 -1.85", "N -2.04 0.55 -1.85", "N 3.04 -2.44 -1.69", "N 0.34 -3.88 -1.69", "Al -1.08 -1.07 -1.72", "Al 1.49 0.30 -1.72", "Al -3.43 3.23 -1.71", "Al -0.77 4.65 -1.72", "Al -0.98 1.84 -2.70", "Al 1.39 -2.60 -2.62", "Al -3.75 0.33 -2.60", "Al 1.81 3.30 -2.60", "Al 4.12 -1.12 -2.54", "Al -1.36 -4.05 -2.54", "N 0.50 -0.93 -2.75", "N -1.87 3.50 -2.72", "N -2.22 -2.35 -2.60", "N 3.18 0.54 -2.60"]}, "heaped": {"shape": "three-dimensional", "raised_atoms": 1, "distances_between_neighbours_ang": [2.43, 2.48, 2.48, 2.53, 2.53, 2.53, 2.63, 2.63], "each_atom's_nearest_in_the_slab_ang": ["N 2.19, Al 2.47", "N 2.21, Al 2.35", "N 2.19, Al 2.47", "N 2.21, Al 2.35", "Al 4.03"], "heights_over_the_clean_slab's_highest_atom_but_H_ang": [1.75, 2.05, 1.75, 2.05, 3.63], "largest_move_of_a_slab_atom_but_H_ang": 0.22, "bader_charge_e": -0.7, "atoms'_Hirshfeld_moments_muB": [0.8, 1.2, 0.8, 1.2, 1.0], "moment_of_the_cell_muB": 5.0, "highest_filled_and_lowest_empty_level_on_the_mesh_from_the_vacuum_eV": [-4.26, -3.66], "binding_within_the_cluster_lifted_off_and_frozen_eV": 12.55, "binding_of_that_frozen_cluster_to_the_slab_eV": 8.68, "distance_to_its_periodic_image_ang": 7.2, "atoms_from_its_middle_ang": ["Rh 1.68 -0.56 -0.49", "Rh 0.49 1.77 -0.20", "Rh -0.47 -1.70 -0.50", "Rh -1.74 0.58 -0.20", "Rh 0.05 -0.09 1.38"], "nearest_slab_atoms_ang": ["N -0.12 -3.09 -2.16", "N 2.63 -1.61 -2.16", "N 0.31 2.71 -2.19", "N -2.42 1.25 -2.19", "Al 1.17 1.03 -2.32", "Al -1.51 -0.40 -2.32", "Al 0.96 -1.80 -3.03", "N 0.09 -0.17 -3.25", "Al -1.79 -3.32 -3.01", "Al 3.75 -0.36 -3.01"]}}, "lone_adatom": {"binding_against_the_free_atom_eV": {"r²SCAN+rVV10": 3.37, "PBEsol": 4.08, "rev-vdW-DF2": 3.67}, "in_r²SCAN+rVV10": {"each_atom's_nearest_in_the_slab_ang": ["N 2.22, N 2.22, Al 2.52, Al 2.52"], "heights_over_the_clean_slab's_highest_atom_but_H_ang": [1.53], "largest_move_of_a_slab_atom_but_H_ang": 0.18, "bader_charge_e": -0.31, "atoms'_Hirshfeld_moments_muB": [1.0], "moment_of_the_cell_muB": 1.0, "highest_filled_and_lowest_empty_level_on_the_mesh_from_the_vacuum_eV": [-4.55, -3.13]}}, "free_atom's_unpaired_electrons": {"r²SCAN+rVV10": 3.0, "PBEsol": 3.0, "rev-vdW-DF2": 3.0, "HSE06+D3(BJ)": 3.0}, "bulk_metal_cohesive_energy_eV": {"r²SCAN+rVV10": 5.79, "PBEsol": 6.67, "rev-vdW-DF2": 6.11}, "clean_slab_in_r²SCAN+rVV10": {"band_edges_from_the_vacuum_on_a_2x2_mesh_through_Gamma_eV": [-5.83, -2.68]}, "other_runs": "Those of the lone adatom, the clean slab and the other references are in this pair's record of two atoms, and each smaller cluster's in its own.", "notes_on_the_results": {"doubts": ["With 4 and 5 Rh a learned potential gave a lower structure that came too near its periodic image, such as an endless chain, so a larger cell may hold a lower and longer shape."]}, "run_times": ["relaxations with a learned potential, and not DFT, 5 runs (101 atoms): 1 to 22 s each on one shared H100.", "search for a cluster's structures on the learned potential PET-MAD-S v1.6.0 (101 atoms): 533 s on 8 vCPUs (AMD EPYC).", "search for a cluster's structures on the learned potential PET-OMat-S v1.0.0 (101 atoms): 555 s on 8 vCPUs (AMD EPYC).", "r²SCAN+rVV10 points of a first look at a cluster, in the DFT code, 9 runs (101 atoms): 91 to 294 s each on 8 vCPUs (AMD EPYC, Intel Xeon).", "r²SCAN+rVV10 points of a first look at a cluster (first steps chosen on PET-MAD-S v1.6.0, corrected to them), in the DFT code, 6 runs (101 atoms): 169 to 399 s each on 8 vCPUs (AMD EPYC, Intel Xeon).", "r²SCAN+rVV10 points of a first look at a cluster (first steps chosen on PET-OMat-S v1.0.0, corrected to them), in the DFT code, 9 runs (101 atoms): 118 to 483 s each on 8 vCPUs (AMD EPYC, Intel Xeon).", "r²SCAN+rVV10 points that relax a cluster (first steps chosen on PET-MAD-S v1.6.0, corrected to them), in the DFT code (101 atoms): 146 s on 8 vCPUs (AMD EPYC).", "r²SCAN+rVV10 points that relax a cluster (first steps chosen on PET-OMat-S v1.0.0, corrected to them), in the DFT code, 2 runs (101 atoms): 144 to 510 s each on 8 vCPUs (Intel Xeon).", "r²SCAN+rVV10 points that relax a cluster, with the search for lower states (first steps chosen on PET-MAD-S v1.6.0, corrected to them), in the DFT code (101 atoms): 1,136 s on 16 vCPUs (AMD EPYC).", "r²SCAN+rVV10 points that relax a cluster, with the search for lower states (first steps chosen on PET-OMat-S v1.0.0, corrected to them), in the DFT code (101 atoms): 869 s on 16 vCPUs (AMD EPYC).", "PBEsol points that relax a cluster, with the search for lower states (first steps chosen on PET-MAD-S v1.6.0, corrected to them), in the DFT code (101 atoms): 319 s on 16 vCPUs (AMD EPYC).", "rev-vdW-DF2 points that relax a cluster, with the search for lower states (first steps chosen on PET-MAD-S v1.6.0, corrected to them), in the DFT code (101 atoms): 441 s on 16 vCPUs (Intel Xeon).", "r²SCAN+rVV10 single points of a cluster lifted off its slab, with the search for lower states, in the DFT code, 2 runs (5 atoms): 578 to 858 s each on 8 vCPUs (Intel Xeon).", "PBEsol points that relax a cluster, with the search for lower states (first steps chosen on PET-OMat-S v1.0.0, corrected to them), in the DFT code (101 atoms): 329 s on 16 vCPUs (Intel Xeon).", "rev-vdW-DF2 points that relax a cluster, with the search for lower states (first steps chosen on PET-OMat-S v1.0.0, corrected to them), in the DFT code (101 atoms): 772 s on 16 vCPUs (Intel Xeon)."]}